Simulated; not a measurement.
{"film": "amorphous In–Ga–Zn oxide (In:Ga:Zn = 4:2:3)", "defect": "one Cl in place of an O", "series": "Cl atoms in place of O in amorphous In–Ga–Zn oxide (In:Ga:Zn = 4:2:3), from site to site", "method": "Plane-wave PAW DFT in our DFT code, at the one k-point (¼, ¼, ¼) and at the film's own fixed lattice. r²SCAN found the structures, with the middle of a smooth cutoff at 330 eV in the searches and then at 540 eV. HSE06, DD-PBE0 and HISS are single points at those structures, at 510 eV. DD-PBE0 has 1/ε∞ = 0.267 of exact exchange, by the film's calculated ε∞, and HISS is a double range-separated hybrid. An even number of electrons was relaxed without spin, and then tested for a lower magnetic state in r²SCAN, but not in the hybrids. \"HSE06, relaxed\" is no single point, but has each structure converged again in HSE06. At each charge DFT relaxed starting structures about the site. Where a first round of those gave a form of the wanted sort, with an even number of electrons, a learned potential proposed more. The lowest form of that sort was taken, which needn't be the lowest in the cell. Where hops were searched, it then settled, step by step, into any lower minimum that it reaches with its charge kept, either over less than 0.2 eV or, if that minimum is no hop away, by a way no higher than its lowest hop. The film wasn't annealed about it. At +1 it's the ion Cl⁻ at the chosen O's site, or within 2.5 Å of it. At −1, r²SCAN searched for a form that traps two further electrons on metals, of which one lies within 4.2 Å of that site or of the ion. Where there is none, or the level (+1/−1) lies over the conduction edge, it's a shallow donor as far as this search shows, and any such trap is at most metastable. Its starts had the ion at or beside its site, so that form and level are for an ion that has had no time to diffuse away. Parting into a neutral vacancy and a distant ion is often lower, and is estimated apart, where both were calculated. That adds the vacancy's formation energy to that of the added ion that is its cell's lowest in r²SCAN, with no interaction or barrier. Charge 0 wasn't searched, since all three traps of one electron that we tested gave it to the band in a larger cell. A hop moves the defect by over 1.5 Å, or changes which anions are bonded to each other. It keeps its charge all the way, and in r²SCAN has a barrier back of at least 0.15 eV. Ways on which the charge leaves for a band weren't aimed at, and don't count. A move of under 2.5 Å counts only if the ion both loses a metal and gains one. Changing places with an O was hardly searched. A hop may only cross the void that it's in, and leaving that can take several times as much, so the lowest doesn't show how mobile it is. Its hops were aimed at places between the film's atoms. Most leave its own site vacant, though an O may move in. Those by way of a second vacancy, which may be far lower, weren't searched. A hop's barrier is r²SCAN's highest saddle over the start, with no zero-point energy or correction for images. Where it has several, those within 0.1 eV of that one were tested too, and some lower ones, as where its prefactor is large. Its rate adds the waiting time over any of them that lengthens the wait by a quarter or more in some method. An untested one may still be the slowest. A rate is along that one way, and counts no time in any minimum but the start. A hop's end may fall further. A single hop may be undone, so these aren't the activation energies of diffusion. Climbing-image nudged elastic bands (NEBs) ran towards the likeliest neighbouring minima. A saddle was sought at each hump, and any that converged was relaxed down both sides, until saddles, or NEBs with no hump, joined the two ends, or a few rounds had run. The lowest hops found are given, with each sort of end in turn. Rates are from harmonic transition-state theory with quantum modes and no thermal expansion, times Skodje and Truhlar's tunnelling factor for a parabolic barrier. A prefactor is one saddle's rate divided by exp(−barrier/kT), so it includes the zero-point energy, which the barrier leaves out. Every method's rate has r²SCAN's prefactor, in which any other mode within 15 cm⁻¹ of zero counts as 15. The modes are the whole cell's, at the lower cutoff. Structures and charges are r²SCAN's. A way that was still unjoined after a few rounds of NEBs was dropped, unless those put it under every joined hop, in which case more were run. In, Ga and Zn count as bonded to O, F or N within 2.65, 2.35 and 2.5 Å, and to Cl within 0.35 more. Two anions are bonded within 2.1 Å, or 2.3 with Cl. A metal's count of O leaves out an added O₂. Its bond to O is broken or made if it passes that length by 0.15 Å on both sides.", "film's_making": "The film is modelled by 6 cubic, periodic and stoichiometric cells of 168 atoms, with no surface and no hydrogen of their own. A learned potential cooled each from a melt, at 10 K/ps from 1,900 to 700 K, at no pressure. 2 more of this film's cells were dropped for beginning to crystallise. r²SCAN relaxed the cells to zero pressure, though a cube keeps a shear stress of about 1 GPa, and aged them: it put a vacancy (neutral, and +2) or a proton at each O, or a hydride beside each metal atom, relaxed, undid that and relaxed again, and kept any form that was over 0.04 eV lower with no O–O or metal–metal bond. A wider search can still find lower ones. A sputtered or ALD film isn't made so, and its structure may differ.", "known_errors": "At 14 sites of seven such defects in two compositions, r²SCAN's search was repeated with about twice the starts and paths. Two, of F and Cl in an O's place, found lower starts and hadn't ended. Of the others' 14 lowest barriers, eight stayed within 0.05 eV, and six fell, by 3 to 23%, so a lower hop is often missed. Converged again in cells four times as large, in r²SCAN at the lower cutoff, 13 barriers moved by 0.06 eV (root mean square; 4% of their mean), and one of them by about 20%. Another, which moves 26 atoms, didn't converge there. At the same structures, 94 r²SCAN barriers, none of them O₂'s, differed in VASP by 0.05 eV (root mean square; 4% of their mean), and the oxide ion's by 9%. Against the RPA at the same structures, 131 barriers of F, Cl, N₂ and the oxide ion differed by 8% in r²SCAN, 4% in HSE06, 5% in DD-PBE0 and 14% in HISS (root mean squares, over their mean of 1.3 eV). These defects' prefactors weren't tested, and nor was the harmonic approximation.", "lab_check": "We know of no measured barrier or rate that is surely this defect's, so these values are unchecked.", "cell": {"atoms": "In32 Ga16 Zn24 O96", "side_Å": 12.93, "film's_density_g/cm³": 6.04}, "site": "cell 2, site 113 (In3), an O that was chosen at random, apart from its cell's others", "charges": [{"charge": "+1", "start": {"it_is": "a chloride ion", "its_anions": [{"atom": "Cl", "its_metals_(and_how_many_O_each_has)": "In at 2.60 Å (5 O), In at 2.64 Å (5 O), Zn at 2.68 Å (5 O), In at 2.69 Å (4 O)", "Bader_charge_e": -0.66}]}, "search": "54 relaxations at neighbouring places, 44 NEBs and 36 saddles, some of which may be the same", "hops": [{"hop": "Cl moves to another place", "its_move_Å": 2.49, "its_metals": {"kept": "In2", "lost": "InZn", "gained": "In"}, "from_its_site_at_the_start_and_the_end_Å": [0.4, 2.8], "an_O_ends_within_1_Å_of_where_it_was": false, "saddles_on_the_way": 5, "at_the_highest": "a rearrangement on the way", "film's_change": {"furthest_move": "Cl by 2.49 Å", "move_over_0.5_Å": "1 Cl, 2 In, 3 Zn, 12 O and 1 Ga", "bonds_broken": "3 In–O, 2 Ga–O and 3 Zn–O", "bonds_made": "5 In–O, 1 Ga–O and 4 Zn–O"}, "saddle": {"its_unstable_mode_moves_most": "O", "its_anions": [{"atom": "Cl", "its_metals_(and_how_many_O_each_has)": "In at 2.46 Å (5 O), In at 2.64 Å (5 O), In at 2.88 Å (5 O)", "Bader_charge_e": -0.65}], "moving_O's_metals": "In at 2.03 Å (6 O), In at 2.04 Å (5 O), Zn at 2.44 Å (5 O)", "atoms_within_3.5_Å_of_the_moving_O_xyz": "O 0.00 0.00 0.00; In -1.28 1.50 0.46; In 1.64 -0.41 -1.15; Zn 0.53 -1.92 1.41; Ga -1.24 0.20 -2.17; O -1.26 -1.73 -1.86; O -0.70 2.10 -1.79; O -1.26 -2.48 0.78; O 2.19 -2.02 0.24; O 0.70 0.28 -2.93; O -2.28 0.07 2.01; O -2.89 0.37 -1.06; O 0.54 -0.70 3.03; O -0.54 2.28 2.36; O 3.29 0.51 -0.36", "imaginary_wavenumber_cm⁻¹": 113}, "end": {"it_is": "a chloride ion", "its_anions": [{"atom": "Cl", "its_metals_(and_how_many_O_each_has)": "In at 2.44 Å (5 O), In at 2.68 Å (5 O), In at 2.79 Å (5 O)", "Bader_charge_e": -0.64}]}, "end_over_the_start_eV": {"r²SCAN": 1.38, "HSE06": 1.49, "DD-PBE0": 1.5, "HISS": 1.61, "HSE06, relaxed": 1.48}, "barrier_eV": {"r²SCAN": 1.56, "HSE06": 1.65, "DD-PBE0": 1.66, "HISS": 1.74, "HSE06, relaxed": 1.65}, "barrier's_range_across_methods": {"eV": 0.19, "percent_of_their_mean": 11}, "zero-point_change_eV": -0.03, "other_saddles_that_slow_it": [{"over_r²SCAN's_highest_eV": {"r²SCAN": -0.1, "HSE06": -0.17, "DD-PBE0": -0.17, "HISS": -0.25}, "imaginary_wavenumber_cm⁻¹": 45, "zero-point_change_eV": 0.01, "prefactor_THz": {"100 °C": 1.0, "250 °C": 1.1, "400 °C": 1.1}}], "rates": {"100 °C": {"prefactor_THz": 54.0, "log10_of_the_rate_per_second": {"r²SCAN": -7.9, "HSE06": -8.7, "DD-PBE0": -8.8, "HISS": -9.8, "HSE06, relaxed": -8.7}, "range_in_decades": 1.9}, "250 °C": {"prefactor_THz": 51.0, "log10_of_the_rate_per_second": {"r²SCAN": -2.1, "HSE06": -2.6, "DD-PBE0": -2.6, "HISS": -3.2, "HSE06, relaxed": -2.5}, "range_in_decades": 1.0}, "400 °C": {"prefactor_THz": 50.0, "log10_of_the_rate_per_second": {"r²SCAN": 1.1, "HSE06": 0.8, "DD-PBE0": 0.7, "HISS": 0.4, "HSE06, relaxed": 0.8}, "range_in_decades": 0.6}}, "notes": ["Its rates count the other saddle given too, while the barrier and the prefactor beside them are those of r²SCAN's highest alone. A height over it is from single points at both saddles, as the search left them, with spin tested only at a narrow gap. Relaxed HSE06 takes HSE06's.", "Much of the cell rearranges on the way, so its barrier and prefactor may depend strongly on the cell's size."]}], "barriers_of_the_other_hops_that_were_found,_in_r²SCAN_at_the_lower_cutoff_eV": [1.93, 2.88, 3.02, 3.84], "notes": ["While its hops were searched, it settled 0.34 eV under the first search's lowest form, in r²SCAN, and they start from there.", "r²SCAN's search also met a minimum 0.17 eV under the start, with the defect 2.9 Å away and 26 of the atoms moved by over 0.5 Å. That may be a gain of the film's own."]}], "note_on_the_runs": "A run of rough relaxations has up to four, with the time of all and the steps of the longest.", "run_times": ["rough r²SCAN relaxations of a search, in our DFT code, 15 runs (168 atoms): 316 to 1,995 s each on 4 vCPUs (AMD EPYC, Intel Xeon).", "rough r²SCAN bands, with their saddles and descents, in our DFT code, 44 runs (168 atoms): 218 to 6,521 s each on 4 vCPUs (AMD EPYC, Intel Xeon).", "r²SCAN saddle search and single point, in our DFT code (168 atoms): 311 s on 8 vCPUs (Intel Xeon).", "single points in HSE06, DD-PBE0, HISS, with the search for lower states, in our DFT code, 2 runs (168 atoms): 48 to 63 s each on one H100.", "HSE06 saddle search and single point, in our DFT code (168 atoms): 39 s on one H100.", "r²SCAN relaxation and single point, in our DFT code (168 atoms): 512 s on 8 vCPUs (Intel Xeon).", "HSE06 relaxation and single point, in our DFT code (168 atoms): 25 s on one H100.", "the whole cell's rough r²SCAN force constants, by finite differences, in our DFT code, 3 runs (168 atoms): 197 to 229 s each on one H100.", "single points in r²SCAN, HSE06, DD-PBE0, HISS, with the search for lower states, in our DFT code, 2 runs (168 atoms): 42 to 52 s each on one H100."]}